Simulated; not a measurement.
{"film": "amorphous In–Ga–Zn oxide (In:Ga:Zn = 1:2:1)", "defect": "an oxygen vacancy", "series": "Oxygen vacancies in amorphous In–Ga–Zn oxide (In:Ga:Zn = 1:2:1), from site to site", "method": "Plane-wave PAW DFT in our DFT code, at the one k-point (¼, ¼, ¼) and at the film's own fixed lattice. r²SCAN found the structures, with the middle of a smooth cutoff at 330 eV in the searches and then at 540 eV. HSE06, DD-PBE0 and HISS are single points at those structures, at 510 eV. DD-PBE0 has 1/ε∞ = 0.287 of exact exchange, by the film's calculated ε∞, and HISS is a double range-separated hybrid. An even number of electrons was relaxed without spin, and then tested for a lower magnetic state in r²SCAN, but in the hybrids only at saddles with a narrow gap. \"HSE06, relaxed\" is no single point, but has each structure converged again in HSE06. At each charge DFT relaxed starting structures about the site, and for a full shell that stayed there a learned potential proposed more. The lowest form at the site was taken, which needn't be the lowest in the cell. Where hops were searched, it then settled, step by step, into any lower minimum that it reaches with its electrons kept, either over less than 0.2 eV or, if that minimum is no hop away, by a way no higher than its lowest hop. Values are for the settled form unless they say otherwise. A vacancy lies at that O site of the perfect film which is left over when all O are matched to those by the least movement, so it can move while trapped electrons stay on some of the same metals. An ionised one often settles at another site, and its main level then includes that move. Annealing, which wasn't done, would let an ionised one find lower sites and the glass close up further about it, and so raise its levels. A hop moves an O or H by over 1.5 Å to another site, or changes what an H is bonded to. It keeps any trapped electrons at every minimum and saddle on its way, and in r²SCAN has a barrier back of at least 0.15 eV. Its barrier is r²SCAN's highest saddle over the start, with no zero-point energy or correction for images. Where it has several, those within 0.1 eV of that one were tested too, and some lower ones, as where its prefactor is large. Its rate adds the waiting time over any of them that lengthens the wait by a quarter or more in some method. An untested one may still be the slowest. A rate is along that one way, and counts no time in any minimum but the start. A hop's end may fall further. A single hop may be undone, so these aren't the activation energies of diffusion. Climbing-image nudged elastic bands (NEBs) ran towards the likeliest neighbouring minima. A saddle was sought at each hump, and any that converged was relaxed down both sides, until saddles, or NEBs with no hump, joined the two ends, or a few rounds had run. The lowest hops found are given, with each sort of end in turn. Rates are from harmonic transition-state theory with quantum modes and no thermal expansion, times Skodje and Truhlar's tunnelling factor for a parabolic barrier. A prefactor is one saddle's rate divided by exp(−barrier/kT), so it includes the zero-point energy, which the barrier leaves out. Every method's rate has r²SCAN's prefactor, in which any other mode within 15 cm⁻¹ of zero counts as 15. The modes are the whole cell's, at the lower cutoff. Structures and charges are r²SCAN's. In, Ga and Zn count as bonded to O within 2.65, 2.35 and 2.5 Å, and to H within 2.45, 2.2 and 2.25. A bond to O is broken or made if it passes that by 0.15 Å on both sides. Coordinates are in Å from the O, the vacant site, the H or the middle of two H.", "film's_making": "The film is modelled by 8 cubic, periodic and stoichiometric cells of 171 atoms, with no surface and no hydrogen of their own. A learned potential cooled each from a melt, at 10 K/ps from 1,900 to 700 K, at no pressure. r²SCAN relaxed the cells to zero pressure, though a cube keeps a shear stress of about 1 GPa, and aged them: it put a vacancy (neutral, and +2) or a proton at each O, or a hydride beside each metal atom, relaxed, undid that and relaxed again, and kept any form that was over 0.04 eV lower with no O–O or metal–metal bond. A wider search can still find lower ones. A sputtered or ALD film isn't made so, and its structure may differ.", "known_errors": "At 34 sites r²SCAN's search was repeated with twice the effort and another seed. Of their 50 lowest barriers, 37 stayed within 0.05 eV. The rest moved by a median of 24%, and three several-fold, mostly as the defect began in another form. At the full cutoff and with opposite finite differences, 12 hops' r²SCAN prefactors moved by 0.08 of a decade (root mean square; 20%), but the harmonic approximation itself wasn't tested. Converged again in cells eight times as large, in r²SCAN at the lower cutoff, 61 barriers moved by 0.10 eV (root mean square; 12% of their mean), and most where the defect rearranges the film widely. Nine more had saddles whose filled level lay over r²SCAN's conduction edge or within 0.3 eV of it, and at least four of those ionised. Even with their electrons kept at the defect, the nine fell by 25% on average (17% in HSE06 at those structures), and two by over 75%. At the same structures, 31 r²SCAN barriers differed in VASP by 0.05 eV (root mean square; 6%). Against the RPA at the same structures, 36 barriers of defects with H were on average 12% lower in r²SCAN, and 7 to 8% in HSE06 and DD-PBE0, while HISS's scattered by 12%. For 24 of bare vacancies, the root mean square difference was 5% in HSE06 and DD-PBE0, 10% in r²SCAN and 14% in HISS. ", "lab_check": "We found no measured barrier or rate that is known to be this defect's, so these values are unchecked. Models of films' anneals and transistors' drift that were built on like calculations have missed their tests against measurements.", "cell": {"atoms": "In18 Ga36 Zn18 O99", "side_Å": 12.97, "film's_density_g/cm³": 5.66}, "site": "cell 4, site 81 (In3Ga), an O that was chosen at random, apart from its cell's others", "charges": [{"charge": "+2", "start": {"vacant_O_site_in_the_perfect_film,_which_isn't_the_chosen_one": {"its_metals_(and_how_many_O_each_has)": "Ga at 1.80 Å (4 O), In at 2.05 Å (6 O), In at 2.26 Å (5 O)", "Bader_charge_e": -1.31, "electron's_potential_energy_over_the_mean_at_O_eV": 0.45}}, "search": "20 relaxations at neighbouring places, 49 NEBs and 49 saddles", "hops": [{"hop": "the vacancy moves", "saddles_on_the_way": 3, "film's_change": {"furthest_move": "O by 1.93 Å", "move_over_0.5_Å": "13 O, 1 Zn, 2 Ga and 2 In", "bonds_broken": "8 In–O, 4 Ga–O and 3 Zn–O", "bonds_made": "7 In–O, 2 Ga–O and 4 Zn–O"}, "saddle": {"its_unstable_mode_moves_most": "O", "moving_O's_metals": "Ga at 1.79 Å (4 O), In at 2.03 Å (6 O), In at 2.58 Å (6 O)", "atoms_within_3.5_Å_of_the_moving_O_xyz": "O 0.00 0.00 0.00; Ga -1.17 1.25 -0.52; In 1.24 -0.74 1.43; In -1.02 -2.33 -0.40; In 1.26 -0.63 -2.37; O -0.62 -1.54 -2.20; O 2.22 -1.47 -0.72; O -0.62 1.59 -2.28; O 0.32 -2.64 1.17; O -2.68 0.42 -1.31; O 2.36 1.23 1.56; O -1.39 2.75 0.46; O -2.70 -1.79 0.67; Ga -1.57 -0.09 -2.96; In 2.57 2.21 -0.28", "imaginary_wavenumber_cm⁻¹": 98}, "end": {"metals_about_the_emptied_site": "In2GaZn"}, "end_over_the_start_eV": {"r²SCAN": 0.13, "HSE06": -0.11, "DD-PBE0": -0.19, "HISS": -0.35, "HSE06, relaxed": -0.1}, "barrier_eV": {"r²SCAN": 0.98, "HSE06": 0.85, "DD-PBE0": 0.82, "HISS": 0.81, "HSE06, relaxed": 0.85}, "barrier's_range_across_methods": {"eV": 0.17, "percent_of_their_mean": 19}, "repeats": [{"method": "Exact exchange with RPA correlation in our DFT code, on r²SCAN's orbitals, with a screening cutoff of 200 eV and at the same k-point and structures. The program warns of so coarse a mesh, but in one InGaZnO₄ cell a 2×2×2 one moved a level and two barriers by under 0.01 eV (about 1% of a barrier).", "barrier_eV": 0.81}], "zero-point_change_eV": 0.02, "rates": {"100 °C": {"prefactor_THz": 2.4, "log10_of_the_rate_per_second": {"r²SCAN": -0.8, "HSE06": 1.0, "DD-PBE0": 1.3, "HISS": 1.4, "HSE06, relaxed": 0.9}, "range_in_decades": 2.2}, "250 °C": {"prefactor_THz": 2.9, "log10_of_the_rate_per_second": {"r²SCAN": 3.0, "HSE06": 4.3, "DD-PBE0": 4.6, "HISS": 4.6, "HSE06, relaxed": 4.2}, "range_in_decades": 1.6}, "400 °C": {"prefactor_THz": 3.1, "log10_of_the_rate_per_second": {"r²SCAN": 5.2, "HSE06": 6.2, "DD-PBE0": 6.4, "HISS": 6.4, "HSE06, relaxed": 6.1}, "range_in_decades": 1.2}}}, {"hop": "the vacancy moves", "saddles_on_the_way": 7, "at_the_highest": "a rearrangement on the way", "film's_change": {"furthest_move": "O by 2.36 Å", "move_over_0.5_Å": "13 O, 4 Ga, 2 Zn and 3 In", "bonds_broken": "4 In–O, 6 Ga–O and 4 Zn–O", "bonds_made": "3 In–O, 5 Ga–O and 2 Zn–O"}, "saddle": {"its_unstable_mode_moves_most": "Ga", "moving_O's_metals": "Zn at 1.94 Å (4 O), In at 2.10 Å (6 O), In at 2.17 Å (5 O)", "atoms_within_3.5_Å_of_the_moving_O_xyz": "O 0.00 0.00 0.00; Zn 1.14 -1.55 -0.24; In 0.61 1.21 1.61; In -1.40 -0.47 -1.59; Ga 0.48 2.01 -1.48; O 0.13 2.75 0.18; O -0.27 0.95 -2.66; O -0.45 -2.81 -0.51; O 2.15 -1.13 -1.76; O -1.48 1.07 2.49; O 2.70 1.13 1.09; O -2.92 -1.12 -0.19; O 0.99 -0.26 3.16; In -3.05 0.44 1.30; O -2.85 1.82 -0.34", "imaginary_wavenumber_cm⁻¹": 136}, "end": {"metals_about_the_emptied_site": "In2Ga"}, "end_over_the_start_eV": {"r²SCAN": 0.48, "HSE06": 0.42, "DD-PBE0": 0.39, "HISS": 0.31, "HSE06, relaxed": 0.44}, "barrier_eV": {"r²SCAN": 1.05, "HSE06": 0.96, "DD-PBE0": 0.91, "HISS": 0.81, "HSE06, relaxed": 0.96}, "barrier's_range_across_methods": {"eV": 0.24, "percent_of_their_mean": 25}, "zero-point_change_eV": 0.03, "other_saddles_that_slow_it": [{"over_r²SCAN's_highest_eV": {"r²SCAN": -0.04, "HSE06": 0.02, "DD-PBE0": 0.07, "HISS": 0.18}, "imaginary_wavenumber_cm⁻¹": 94, "zero-point_change_eV": -0.01, "prefactor_THz": {"100 °C": 9.3, "250 °C": 9.6, "400 °C": 9.8}}, {"over_r²SCAN's_highest_eV": {"r²SCAN": -0.2, "HSE06": -0.2, "DD-PBE0": -0.18, "HISS": -0.08}, "imaginary_wavenumber_cm⁻¹": 105, "zero-point_change_eV": 0.02, "prefactor_THz": {"100 °C": 1.8, "250 °C": 2.1, "400 °C": 2.3}}, {"over_r²SCAN's_highest_eV": {"r²SCAN": -0.29, "HSE06": -0.22, "DD-PBE0": -0.16, "HISS": 0.06}, "imaginary_wavenumber_cm⁻¹": 79, "zero-point_change_eV": -0.02, "prefactor_THz": {"100 °C": 8.5, "250 °C": 8.1, "400 °C": 8.0}}], "rates": {"100 °C": {"prefactor_THz": 3.6, "log10_of_the_rate_per_second": {"r²SCAN": -1.6, "HSE06": -0.6, "DD-PBE0": -0.4, "HISS": -0.4, "HSE06, relaxed": -0.6}, "range_in_decades": 1.3}, "250 °C": {"prefactor_THz": 4.8, "log10_of_the_rate_per_second": {"r²SCAN": 2.5, "HSE06": 3.2, "DD-PBE0": 3.4, "HISS": 3.4, "HSE06, relaxed": 3.2}, "range_in_decades": 0.9}, "400 °C": {"prefactor_THz": 5.4, "log10_of_the_rate_per_second": {"r²SCAN": 4.8, "HSE06": 5.3, "DD-PBE0": 5.5, "HISS": 5.5, "HSE06, relaxed": 5.3}, "range_in_decades": 0.7}}, "notes": ["Its rates count the other saddles given too, while the barrier and the prefactor beside them are those of r²SCAN's highest alone. A height over it is from single points at both saddles, as the search left them, with spin tested only at a narrow gap. Relaxed HSE06 takes HSE06's."]}, {"hop": "the vacancy moves", "saddles_on_the_way": 7, "film's_change": {"furthest_move": "O by 1.94 Å", "move_over_0.5_Å": "13 O, 3 Zn, 4 Ga and 1 In", "bonds_broken": "3 In–O, 5 Ga–O and 5 Zn–O", "bonds_made": "1 In–O, 6 Ga–O and 3 Zn–O"}, "saddle": {"its_unstable_mode_moves_most": "O", "moving_O's_metals": "In at 2.02 Å (5 O), In at 2.06 Å (5 O)", "atoms_within_3.5_Å_of_the_moving_O_xyz": "O 0.00 0.00 0.00; In -0.01 -1.98 0.44; In 1.52 0.32 -1.36; Zn 0.41 0.75 2.64; Ga -2.25 -0.03 -1.65; O 1.15 -1.89 -1.72; O -2.51 1.37 -0.57; O -1.54 0.83 2.55; O -0.61 -1.77 2.54; Ga -2.30 1.82 1.22; O 0.78 2.43 1.90; O -0.15 2.54 -2.04; O -1.63 -1.86 -2.34; O 1.99 -2.76 0.60; O 2.45 2.23 -1.05", "imaginary_wavenumber_cm⁻¹": 142}, "end": {"metals_about_the_emptied_site": "In2Zn2"}, "end_over_the_start_eV": {"r²SCAN": 0.75, "HSE06": 0.7, "DD-PBE0": 0.71, "HISS": 0.77, "HSE06, relaxed": 0.71}, "barrier_eV": {"r²SCAN": 1.17, "HSE06": 1.12, "DD-PBE0": 1.14, "HISS": 1.22, "HSE06, relaxed": 1.14}, "barrier's_range_across_methods": {"eV": 0.1, "percent_of_their_mean": 8}, "zero-point_change_eV": -0.01, "rates": {"100 °C": {"prefactor_THz": 6.3, "log10_of_the_rate_per_second": {"r²SCAN": -3.0, "HSE06": -2.3, "DD-PBE0": -2.5, "HISS": -3.7, "HSE06, relaxed": -2.5}, "range_in_decades": 1.3}, "250 °C": {"prefactor_THz": 6.4, "log10_of_the_rate_per_second": {"r²SCAN": 1.5, "HSE06": 2.0, "DD-PBE0": 1.9, "HISS": 1.1, "HSE06, relaxed": 1.9}, "range_in_decades": 0.9}, "400 °C": {"prefactor_THz": 6.5, "log10_of_the_rate_per_second": {"r²SCAN": 4.0, "HSE06": 4.4, "DD-PBE0": 4.3, "HISS": 3.7, "HSE06, relaxed": 4.3}, "range_in_decades": 0.7}}}]}, {"charge": "0", "start": {"vacant_O_site_in_the_perfect_film": {"its_metals_(and_how_many_O_each_has)": "Ga at 1.89 Å (4 O), In at 2.14 Å (6 O), In at 2.18 Å (5 O), In at 2.47 Å (6 O)", "Bader_charge_e": -1.3, "electron's_potential_energy_over_the_mean_at_O_eV": -0.37}, "trapped_electrons": {"in_a_bond_whose_level_is_mixed_with_r²SCAN's_highest_valence_state,_or_lies_under_it": "In with 4 O (and gains 0.67 e), Ga with 3 O (and gains 0.52 e)", "closest_of_those_metals": "In–Ga at 2.64 Å, against 3.59 in the perfect film"}}, "search": "13 relaxations at neighbouring places, 20 NEBs and 23 saddles", "ionising": "It can give electrons to the conduction band. In r²SCAN the lowest such way found has its top 1.10 eV over the start. That is only an upper bound, and has no rate, since the band lies well over its true edge at this k-point. That way is lower than any hop that was found at this charge, so in r²SCAN it would probably ionise first.", "hops": [{"hop": "the vacancy moves", "saddles_on_the_way": 3, "film's_change": {"furthest_move": "O by 2.90 Å", "move_over_0.5_Å": "6 O and 2 In", "bonds_broken": "4 In–O, 2 Ga–O and 2 Zn–O", "bonds_made": "6 In–O and 2 Ga–O"}, "saddle": {"its_unstable_mode_moves_most": "O", "moving_O's_metals": "Ga at 1.91 Å (4 O), Zn at 2.04 Å (4 O), In at 2.14 Å (5 O), In at 2.52 Å (5 O)", "atoms_within_3.5_Å_of_the_moving_O_xyz": "O 0.00 0.00 0.00; Ga -0.02 -1.90 0.19; Zn 0.31 0.13 2.01; In -1.30 1.69 0.06; In 2.35 -0.16 -0.90; O 0.90 -0.32 -2.48; O -0.59 -1.69 1.99; O 1.82 -1.98 0.12; O -1.48 1.02 2.08; O -1.12 1.62 -2.47; O 0.09 3.23 0.32; In -2.38 -0.24 -2.43; O -0.80 -3.26 -0.66; In -2.59 -0.86 2.08", "imaginary_wavenumber_cm⁻¹": 114}, "end": {"trapped_electrons": {"of_the_highest_filled_level": "In with 4 O has 18% (and gains 0.67 e), Zn with 3 O has 14% (and gains 0.34 e), In with 5 O has 6% (and gains 0.18 e)", "closest_of_those_metals": "In–Zn at 3.00 Å, against 3.59 in the perfect film"}, "metals_about_the_emptied_site": "In3Zn"}, "end_over_the_start_eV": {"r²SCAN": 0.7, "HSE06": 0.71, "DD-PBE0": 0.72, "HISS": 0.74, "HSE06, relaxed": 0.72}, "barrier_eV": {"r²SCAN": 2.03, "HSE06": 2.26, "DD-PBE0": 2.42, "HISS": 2.66, "HSE06, relaxed": 2.32}, "barrier's_range_across_methods": {"eV": 0.63, "percent_of_their_mean": 27}, "zero-point_change_eV": -0.01, "rates": {"100 °C": {"prefactor_THz": 3.3, "log10_of_the_rate_per_second": {"DD-PBE0": -20.2, "HISS": -23.4}, "range_in_decades": 3.2}, "250 °C": {"prefactor_THz": 3.4, "log10_of_the_rate_per_second": {"DD-PBE0": -10.8, "HISS": -13.1}, "range_in_decades": 2.3}, "400 °C": {"prefactor_THz": 3.5, "log10_of_the_rate_per_second": {"DD-PBE0": -5.6, "HISS": -7.4}, "range_in_decades": 1.8}}, "notes": ["At the saddle, in r²SCAN, HSE06 and relaxed HSE06, the highest filled level lies over the conduction edge or within 0.3 eV of it, so in a larger cell the band may take its electrons."]}]}], "note_on_the_runs": "A run of rough relaxations has up to four, with the time of all and the steps of the longest.", "run_times": ["rough r²SCAN relaxations of a search, in our DFT code, 10 runs (170 atoms): 49 to 774 s each on 8 vCPUs (AMD EPYC, Intel Xeon).", "rough r²SCAN bands, with their saddles and descents, in our DFT code, 69 runs (170 atoms): 136 to 1,942 s each on 8 vCPUs (AMD EPYC, Intel Xeon).", "r²SCAN saddle search and single point, in our DFT code, 5 runs (170 atoms): 300 to 465 s each on 8 vCPUs (AMD EPYC).", "single points in HSE06, DD-PBE0, HISS, with the search for lower states, in our DFT code, 8 runs (170 atoms): 38 to 127 s each on one H200.", "HSE06 saddle search and single point, in our DFT code, 4 runs (170 atoms): 32 to 39 s each on one H200.", "r²SCAN relaxation and single point, in our DFT code, 4 runs (170 atoms): 238 to 262 s each on 8 vCPUs (AMD EPYC).", "HSE06 relaxation and single point, in our DFT code, 4 runs (170 atoms): 22 to 30 s each on one H200.", "the whole cell's rough r²SCAN force constants, by finite differences, in our DFT code, 6 runs (170 atoms): 157 to 215 s each on one H200.", "single point with r²SCAN, then the RPA, in our DFT code, 3 runs (170 atoms): 88 to 89 s each on one H200.", "the whole cell's rough r²SCAN force constants, by finite differences, in our DFT code, 3 runs (170 atoms): 184 to 222 s each on one H100.", "single points in r²SCAN, HSE06, DD-PBE0, HISS, with the search for lower states, in our DFT code, 4 runs (170 atoms): 41 to 52 s each on one H100."]}